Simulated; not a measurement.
{"series": "The size of Si on a site of N in crystals with a gap, at the charge -1", "what_changes": "the host", "about": "These values are gathered from the members' own records, and the series may have further members that aren't given here. A pair of members is compared in the methods that have both. The methods disagree on it if two put it in opposite orders, each by more than any stated margin, and it's otherwise too close to tell if one is within that margin. Signs are counted likewise. A percentage is null where the mean size is within the margin. Agreement between methods doesn't show that they're right.", "quantities": [{"quantity": "the relaxation volume with the Fermi level tied to the valence band's edge, in Å³", "methods_and_checks": ["Plane-wave PAW DFT, from supercells' stresses, with each method on its own lattice. Against measurements, and as a share of their mean size, HSE06 missed the volumes of 12 dopants in Si, Ge, GaAs and diamond by 20% on average, the pressure shifts of 16 levels in Si, Ge, GaAs and InP by 19%, and the traceless dipoles of 6 defects in Si and diamond by 26%, with every clear sign right. Most of those levels' shifts are largely the band's own. No other host was checked, and so no oxide or nitride."], "members": [{"member": "wurtzite AlN", "HSE06": 19.7, "DD-r²SCAN": 19.6, "r²SCAN": 19.7}, {"member": "wurtzite GaN", "HSE06": 18.7, "DD-r²SCAN": 18.4, "r²SCAN": 18.5}, {"member": "β-Si3N4", "HSE06": 11.9, "DD-r²SCAN": 12.0, "r²SCAN": 12.2}], "agreement": {"margin": 0.7, "all methods": {"on_each_member's_sign": {"agree": 3, "disagree": 0}, "on_each_pair's_order": {"agree": 3, "disagree": 0}}, "DD-r²SCAN against HSE06": {"on_each_member's_sign": {"agree": 3, "disagree": 0}, "on_each_pair's_order": {"agree": 3, "disagree": 0}, "mean_difference": -0.1, "mean_absolute_difference_as_percent_of_the_mean_size": 1.0, "mean_absolute_difference_in_changes_between_members_as_percent_of_their_mean_size": 5.1}, "r²SCAN against HSE06": {"on_each_member's_sign": {"agree": 3, "disagree": 0}, "on_each_pair's_order": {"agree": 3, "disagree": 0}, "mean_difference": 0.0333, "mean_absolute_difference_as_percent_of_the_mean_size": 1.0, "mean_absolute_difference_in_changes_between_members_as_percent_of_their_mean_size": 6.4}}}]}